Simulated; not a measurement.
{"material": "Fm-3m Rh(110) on R-3m NaInS₂(10-14)", "family": "metals on semiconductors and insulators", "design": {"substrate": "NaInS2", "film": "Rh", "fit": 1}, "method": "One abrupt interface between two stoichiometric slabs in vacuum, at 0 K, with the film strained to the substrate. Indices are on the axes of each space group's standard setting. Each crystal was relaxed beforehand in r²SCAN+rVV10 in VASP. The learned potential PET-MAD ranked its faces and endings, and with D3 chose the arrangement, and but for magnetic metals and some other magnets set the film's thinning and inner displacements and each slab's far face, which DFT holds as they are. r²SCAN+rVV10 in our DFT code (PAW, 480 eV, dipole correction) relaxed up to 6 Å on each side of the interface, and the same atoms of each slab alone, for up to three pairs of endings. The values are those of the pair with the highest work of separation less the cost of its two cuts, which is the potential's less what the bare slabs gain in DFT. Band edges are those of the unstrained bulk crystals in HSE06, plus any spin–orbit shift from r²SCAN in VASP, lined up by the atoms' potentials in each slab's middle, and followed to the interface along any field there.", "check_against_measurements": {"summary": "The barriers were compared with published measurements on 249 pairs, whatever face was measured and with a pair's two barriers related by its measured gap, and were 0.45 eV off for electrons and 0.53 for holes (root mean square), with the largest misses on wide gaps. Their differences between two substrates under one metal beat predicting none, though for electrons only narrowly without the gaps of over 5 eV, but those between two metals on one substrate didn't: they were 0.44 eV off against 0.38, though 70% of those measured at 0.2 eV or more had the right sign. The works were compared with those of 62 pairs, mostly from liquid drops on ceramics or glass and then raised by 28% (the median by which the solid metals' calculated surface energies exceed their liquids' measured surface tensions), and were 0.76 J/m² too high on average, most of all on nitrides, SiC and diamond, and their differences were worse than predicting none (1.04 against 0.54 J/m²). The dipole is unchecked. Where two metals' barriers were calculated to differ by 0.65 eV or more, the measured difference was typically a third of that, so a ranking of metals is the calculation's, and may not hold in real contacts. The 25 electron barriers that were calculated at 0.6 eV or less, with 1.5 eV or more for holes, were 0.5 eV too low on average. About a fifth of the library was added after this comparison: most of its magnets, ordered alloys and semimetals, every crystal of over 24 atoms, and those with Pr, Nd or a noble gas. Eleven electron barriers with those metals, seven of them Cr's, were then 0.77 eV off, or 0.43 without Cr on BN, which was 2.2 eV too low. Three more were stopped unfinished.", "properties": {"electron barrier": {"bar": "missed, with an error in a change of substrate of 0.63 eV, against a bar of 0.40 and 1.31 for predicting no change", "least_change_taken_as_resolved": "0.65 eV"}, "hole barrier": {"bar": "missed, with an error in a change of substrate of 0.80 eV, against a bar of 0.40 and 1.71 for predicting no change", "least_change_taken_as_resolved": "0.8 eV"}}, "failed": {"a barrier's change between two metals on one substrate": "an error of 0.44 eV, against a bar of 0.40 and 0.38 for predicting no change", "work of separation": "an error in a change of 1.04 J/m², against a bar of 0.45 and 0.54 for predicting no change"}}, "known_limit": "Against measurements of liquid metals on crystals with a gap, this method's works of separation did worse than predicting no change. They are those of ideal, clean faces, and can be many times the measured ones, above all on diamond, SiC and nitrides. Our DFT code often warns that a k-mesh, which is shifted off Γ, lacks the crystal's symmetry. For 107 bulk crystals with that warning, the HSE06 gaps were within 0.1 eV of VASP's. Its effect on the slabs is untested.", "warnings": ["Nothing tests how far the two crystals would react in time, or whether this interface could be grown. Other faces, endings or oxygen contents can give very different values."], "substrate": {"formula": "NaInS2", "space_group": "R-3m", "lattice_lengths_A": [3.808, 3.808, 19.697], "face": "(10-14)", "cells_in_the_ending": 1, "outer_planes_before_relaxing": "NaInS₂, NaInS₂ at 2.8 Å", "on_the_relaxed_bare_face": "each element's outermost atom lies at a depth of 0.0 Å for S, 0.2 Å for Na and 0.4 Å for In", "hse06_gap_eV": 2.8, "r2scan_rvv10_gap_without_spin_orbit_coupling_eV": 2.29, "spin_orbit_coupling_included": true, "bare_ionisation_energy_eV": 6.07, "bare_electron_affinity_eV": 3.27}, "film": {"formula": "Rh", "space_group": "Fm-3m", "lattice_lengths_A": [3.795, 3.795, 3.795], "face": "(110)", "cells_in_the_ending": 1, "outer_planes_before_relaxing": "Rh, Rh at 1.3 Å, Rh at 2.7 Å", "note": "The lattice lengths are the unstrained crystal's, and the bare levels the strained film's.", "bare_work_function_eV": 4.61}, "fit": "3 cells of Rh(110) on 1 of NaInS₂(10-14), with [001] along [1-210], in 30.1 Å² and 55 atoms; the film is strained by +0.4% and −1.8% in the plane and +0.5% along its normal", "values": {"electron_barrier_eV": 0.58, "hole_barrier_eV": 2.23, "work_of_separation_J_per_m2": 2.18, "shortest_distance_across_A": 2.31, "interface_dipole_eV": 0.76}, "standard_errors": {}, "definitions": {"electron_barrier_eV": "The substrate's conduction edge less the Fermi level.", "hole_barrier_eV": "The Fermi level less the substrate's valence edge.", "work_of_separation_J_per_m2": "The energy to part the interface into two relaxed slabs, with the film still strained.", "shortest_distance_across_A": "The shortest distance between an atom of the substrate and one of the film.", "interface_dipole_eV": "How far joining raises the film's levels against the substrate's, from where a common vacuum level puts them."}, "search": ["the learned potential PET-MAD, with D3's dispersion, relaxed 32 placings, and has a work of separation of 2.12 J/m² for this one", "NaInS₂ ends, before relaxing and in one cell of its face, in NaInS₂, NaInS₂ at 2.8 Å"], "other_endings": [], "bonding": "shortest distance across 2.31 Å (Rh–S, the film's atom first); contacts within 1.17 times their covalent radii and 0.7 Å of both atoms' shortest: Rh–S 10.0 per nm² at 2.31–2.37 Å, Rh–In 10.0 per nm² at 2.72–3.18 Å, Rh–Na 10.0 per nm² at 3.00–3.46 Å", "structure": {"cell_A": [[3.808, 0.0, 0.0], [0.0, 7.902, 0.0], [0.0, 0.0, 43.2]], "symbols": "S Na In S S Na In S S Na In S S Na In S S Na In S S Na In S S Na In S Rh Rh Rh Rh Rh Rh Rh Rh Rh Rh Rh Rh Rh Rh Rh Rh Rh Rh Rh Rh Rh Rh Rh Rh Rh Rh Rh", "substrate_atoms": 28, "positions_from_the_learned_potential_A": [[1.91, 6.94, 6.93], [0.0, 4.76, 7.09], [0.0, 0.69, 7.36], [1.9, 2.56, 7.23], [0.0, 0.84, 9.9], [1.9, 6.6, 9.84], [1.9, 2.69, 9.88], [3.81, 4.49, 9.97], [1.9, 2.69, 12.54], [3.81, 0.56, 12.63], [3.81, 4.51, 12.63], [1.9, 6.34, 12.73], [3.81, 4.52, 15.28], [1.9, 2.4, 15.37], [1.9, 6.35, 15.37], [3.81, 0.27, 15.47], [1.9, 6.36, 18.02], [3.81, 4.23, 18.11], [3.81, 0.28, 18.11], [1.9, 2.11, 18.21], [3.81, 0.29, 20.78], [1.91, 6.02, 20.73], [1.91, 2.09, 20.81], [0.0, 3.85, 21.14], [1.9, 2.0, 23.76], [3.81, 7.9, 23.57], [0.0, 4.17, 23.76], [1.9, 5.95, 23.41], [1.91, 3.48, 36.27], [0.0, 4.79, 35.06], [1.9, 6.11, 33.7], [3.81, 4.8, 32.32], [1.9, 3.48, 31.03], [3.81, 4.8, 29.67], [1.9, 3.48, 28.27], [3.81, 4.79, 26.96], [1.91, 3.48, 25.58], [1.91, 6.11, 36.27], [0.0, 7.43, 35.06], [1.9, 0.85, 33.7], [3.81, 7.43, 32.32], [1.9, 6.11, 31.03], [3.81, 7.43, 29.68], [1.9, 6.11, 28.31], [3.81, 7.43, 26.98], [1.9, 6.14, 25.7], [1.91, 0.84, 36.27], [0.0, 2.16, 35.06], [1.9, 3.48, 33.7], [3.81, 2.16, 32.32], [1.9, 0.85, 31.03], [3.81, 2.17, 29.68], [1.9, 0.84, 28.33], [3.81, 2.15, 27.01], [1.9, 0.83, 25.73]], "relaxed_positions_A": [[1.91, 6.94, 6.93], [0.0, 4.76, 7.09], [0.0, 0.69, 7.36], [1.9, 2.56, 7.23], [0.0, 0.84, 9.9], [1.9, 6.6, 9.84], [1.9, 2.69, 9.88], [3.81, 4.49, 9.97], [1.9, 2.69, 12.54], [3.81, 0.56, 12.63], [3.81, 4.51, 12.63], [1.9, 6.34, 12.73], [3.81, 4.52, 15.28], [1.9, 2.4, 15.37], [1.9, 6.35, 15.37], [3.81, 0.27, 15.47], [1.9, 6.36, 18.02], [3.81, 4.23, 18.11], [3.81, 0.28, 18.11], [1.9, 2.11, 18.21], [3.81, 0.27, 20.74], [1.9, 6.0, 20.74], [1.9, 2.09, 20.89], [0.0, 3.84, 21.11], [1.9, 1.98, 23.72], [3.81, 7.89, 23.55], [-0.0, 4.22, 23.84], [1.9, 5.97, 23.38], [1.91, 3.44, 36.27], [0.0, 4.76, 35.06], [1.91, 6.08, 33.7], [3.81, 4.76, 32.32], [1.9, 3.44, 31.03], [3.81, 4.76, 29.66], [1.9, 3.45, 28.28], [3.81, 4.76, 26.97], [1.9, 3.42, 25.61], [1.91, 6.07, 36.27], [0.0, 7.39, 35.06], [1.91, 0.81, 33.7], [3.81, 7.39, 32.32], [1.9, 6.08, 31.03], [3.81, 7.39, 29.67], [1.9, 6.08, 28.3], [3.81, 7.4, 26.98], [1.9, 6.1, 25.69], [1.91, 0.81, 36.27], [0.0, 2.12, 35.06], [1.91, 3.44, 33.7], [3.81, 2.13, 32.32], [1.9, 0.81, 31.03], [3.81, 2.13, 29.67], [1.9, 0.8, 28.32], [3.81, 2.12, 27.02], [1.9, 0.82, 25.72]], "largest_force_eV_per_A": 0.04}, "run_times": ["structure search with the learned potential PET-MAD and D3 (55 atoms): 109 s on 16 vCPUs (Intel Xeon).", "r²SCAN+rVV10 potentials and edges of a bulk crystal in our DFT code (4 atoms): 4 s on 16 vCPUs (AMD EPYC).", "HSE06 band edges of a bulk crystal in our DFT code (4 atoms): 7 s on 16 vCPUs (AMD EPYC).", "r²SCAN+rVV10 relaxation of a slab in our DFT code, 3 runs (27 to 55 atoms): 27 to 95 s each on 16 vCPUs (AMD EPYC, Intel Xeon).", "r²SCAN+rVV10 single point of a slab in our DFT code, 3 runs (27 to 55 atoms): 15 to 154 s each on 16 vCPUs (AMD EPYC, Intel Xeon)."]}